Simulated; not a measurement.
{"formula": "Fr3AlF6", "space_group": "Fm-3m", "property": "Bader charges", "method": {"name": "r²SCAN, with Bader's analysis of the density", "program": "our DFT code", "known_error": "In our tests on over 100 crystals, our DFT code's and VASP's mean charges of an element differed by 0.01 e in the median, and by about 0.3 e at most, in perchlorates, where our DFT code's match a calculation with all the electrons."}, "notes": ["A Bader charge is not an oxidation state: in a salt it's usually smaller, and in an alloy it also counts how the atoms share the space.", "Our own script averages the atoms' charges, and gives any maximum of the density on a bond between two like atoms of a non-metal or metalloid to those atoms.", "The values leave out spin–orbit coupling.", "The remaining notes are on the crystal's structure and ground state.", "Nearly all the compounds of Fr from which the hull is built are copies of like elements' compounds, so a missing competing phase is likelier than usual.", "The gap of a halide in r²SCAN is typically 25 to 35% too narrow, by our tests."], "structure": {"cell": {"a": 9.436}, "sites": [["Fr", "4a", 0, 0, 0], ["Fr", "8c", 0.25, 0.25, 0.25], ["Al", "4b", 0.5, 0.5, 0.5], ["F", "24e", 0.3069, 0, 0]], "relaxed_in": "r²SCAN", "starting_structure": "a guess, made by putting other elements into another crystal's structure, with its cell estimated from like compounds, by learned potentials and a fit to DFT's volumes"}, "values": {"mean_charges_e": {"Fr": 0.93, "Al": 2.63, "F": -0.91}, "mean_basin_volumes_Å3": {"Fr": 38.0, "Al": 3.0, "F": 15.5}}, "ground_state": {"method": "r²SCAN", "program": "our DFT code", "energy_above_hull_meV_per_atom": 0, "magnetic_order": "none"}, "run_times": {"this_property": ["Our DFT code, r²SCAN single point with Bader charges (10 atoms, 6×6×6 k-mesh): 15 s on 4 vCPUs (Intel Xeon)."]}}